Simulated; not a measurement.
{"material": "Pnnm FeAs₂(101) on P4/nmm AgLaOS(001)", "family": "junctions of semiconductors and insulators", "design": {"substrate": "AgLaOS", "film": "FeAs2", "fit": 1}, "method": "One abrupt interface between two stoichiometric slabs in vacuum, at 0 K, with the film strained to the substrate. Indices are on the axes of each space group's standard setting. Each crystal was relaxed beforehand in r²SCAN+rVV10 in VASP. The learned potential PET-MAD ranked its faces and endings, and with D3 chose the arrangement, and but for magnetic metals and some other magnets set the film's thinning and inner displacements and each slab's far face, which DFT holds as they are. r²SCAN+rVV10 in our DFT code (PAW, 480 eV, dipole correction) relaxed up to 6 Å on each side of the interface, and the same atoms of each slab alone, for up to three pairs of endings. The values are those of the pair with the highest work of separation less the cost of its two cuts, which is the potential's less what the bare slabs gain in DFT. That pair's bare substrate is then looked up in a table, made once beforehand, of the slabs that this library's calculations relaxed for the same cut of that face. The lowest in the same cell and on the same k-mesh is taken, unless one on another mesh, or in a smaller cell that tiles this one, is clearly lower. Any with more paired anions is passed over. The table's slab is run as it stands, in this cell and on this k-mesh, and here it's 0.10 J/m² lower than the search's own. So the work of separation, the substrate's bare levels and the dipole are that slab's. The bare film is the search's own, and may not be its lowest. The field that carries the joined cell's band edges to the interface is still fitted with the search's own slab. Band edges are those of the unstrained bulk crystals in HSE06, plus any spin–orbit shift, lined up by the atoms' potentials in each slab's middle, and followed to the interface along any field there. The spin–orbit shifts of AgLaOS and FeAs₂ are from r²SCAN in VASP.", "check_against_measurements": {"summary": "The valence offsets were compared with published measurements on 103 pairs, whatever face was measured, and the conduction offsets on 40, many of them derived from measured gaps. They were 0.91 and 0.93 eV off (root mean square). Half of the valence offsets were within 0.38 eV, but 19 missed by over 1 eV, and the worst by 3.9 eV. Sorted afterwards, those with a face that is said to be made neutral by a partly filled plane, or with a warning of a field, did no better than predicting no change, and those with a gap of over 6 eV were about 1.2 eV off. The work and the dipole are unchecked. About a fifth of the library was added after this comparison: most of its magnets, ordered alloys and semimetals, every crystal of over 24 atoms, and those with Pr, Nd or a noble gas.", "properties": {"valence offset": {"bar": "missed, with a mean error in a change of 0.92 eV, against a bar of 0.35 and 1.76 for predicting no change", "least_change_taken_as_resolved": "0.95 eV"}, "conduction offset": {"bar": "missed, with a mean error in a change of 0.70 eV, against a bar of 0.35 and 1.42 for predicting no change", "least_change_taken_as_resolved": "0.95 eV"}}}, "warnings": ["FeAs₂ is taken to have no magnetic order, and so has no spin here, whether or not r²SCAN would give it a moment.", "Nothing tests how far the two crystals would react in time, or whether this interface could be grown. Other faces, endings or oxygen contents can give very different values."], "caution": "Some of these results are doubtful; see the notes after them.", "substrate": {"formula": "AgLaOS", "space_group": "P4/nmm", "lattice_lengths_A": [4.052, 4.052, 9.009], "face": "(001)", "cells_in_the_ending": 1, "outer_planes_before_relaxing": "Ag, S at 1.7 Å (the cut goes through a plane of Ag₂, and leaves it partly filled, with Ag)", "on_the_relaxed_bare_face": "each element's outermost atom lies at a depth of 0.0 Å for Ag, 0.7 Å for S, 2.6 Å for La and 3.8 Å for O", "hse06_gap_eV": 2.39, "r2scan_rvv10_gap_without_spin_orbit_coupling_eV": 1.77, "spin_orbit_coupling_included": true, "bare_ionisation_energy_eV": 5.78, "bare_electron_affinity_eV": 3.38}, "film": {"formula": "FeAs2", "space_group": "Pnnm", "lattice_lengths_A": [5.241, 5.952, 2.864], "face": "(101)", "cells_in_the_ending": 1, "outer_planes_before_relaxing": "As₂, Fe₂ at 0.4 Å, As₂ at 0.9 Å, As₂ at 2.5 Å", "on_the_relaxed_bare_face": "each element's outermost atom lies at a depth of 0.0 Å for As and 0.6 Å for Fe", "note": "The lattice lengths are the unstrained crystal's, and the bare levels the strained film's.", "hse06_gap_eV": 1.27, "r2scan_rvv10_gap_without_spin_orbit_coupling_eV": 0.52, "spin_orbit_coupling_included": true, "bare_ionisation_energy_eV": 5.37, "bare_electron_affinity_eV": 4.1}, "fit": "1 cell of FeAs₂(101) on 2 of AgLaOS(001), with [10-1] along [110], in 32.8 Å² and 86 atoms; the film is strained by −3.7% and −4.0% in the plane and +1.1% along its normal", "values": {"valence_offset_eV": -0.15, "conduction_offset_eV": -1.28, "work_of_separation_J_per_m2": null, "shortest_distance_across_A": 2.51, "interface_dipole_eV": -0.56, "alignment": "staggered (type II), with the lower conduction edge in FeAs₂ and the higher valence edge in AgLaOS"}, "standard_errors": {}, "definitions": {"valence_offset_eV": "The film's valence edge less the substrate's.", "conduction_offset_eV": "The film's conduction edge less the substrate's.", "work_of_separation_J_per_m2": "The energy to part the interface into two relaxed slabs, with the film still strained.", "shortest_distance_across_A": "The shortest distance between an atom of the substrate and one of the film.", "interface_dipole_eV": "How far joining raises the film's levels against the substrate's, from where a common vacuum level puts them."}, "search": ["AgLaOS ends, before relaxing and in one cell of its face, in Ag, S at 1.7 Å (the cut goes through a plane of Ag₂, and leaves it partly filled, with Ag)", "FeAs₂ ends, before relaxing and in one cell of its face, in As₂, Fe₂ at 0.4 Å, As₂ at 0.9 Å, As₂ at 2.5 Å"], "other_endings": [], "bonding": "shortest distance across 2.51 Å (As–Ag, the film's atom first); contacts within 1.17 times their covalent radii and 0.7 Å of both atoms' shortest: As–Ag 12.2 per nm² at 2.51–3.06 Å, Fe–Ag 6.1 per nm² at 2.70–2.76 Å", "structure": {"cell_A": [[4.052, 4.052, 0.0], [-4.052, 4.052, 0.0], [0.0, 0.0, 53.76]], "symbols": "Ag S La O O La S Ag Ag S La O O La S Ag Ag S La O O La S Ag Ag S La O O La S Ag As As Fe Fe As As As As Fe Fe As As As As Fe Fe As As As As Fe Fe As As As As Fe Fe As As As As Fe Fe As As As As Fe Fe As As As As Fe Fe As As As As Fe Fe As As", "substrate_atoms": 32, "positions_from_the_learned_potential_A": [[0.0, 8.1, 6.65], [-0.01, 2.02, 7.85], [-2.03, 4.05, 9.5], [4.05, 4.05, 10.69], [2.03, 2.03, 10.72], [0.0, 2.03, 11.95], [-2.03, 4.05, 13.48], [0.0, 0.0, 15.22], [2.03, 2.03, 15.22], [0.0, 2.03, 16.96], [-2.03, 4.05, 18.5], [-4.05, 4.05, 19.67], [-2.02, 6.08, 19.7], [0.0, 2.03, 20.94], [-2.01, 4.07, 22.45], [1.85, 1.98, 23.96], [0.0, 4.05, 6.65], [-0.01, 6.07, 7.85], [2.02, 4.05, 9.5], [-0.0, 4.05, 10.69], [2.03, 6.08, 10.72], [0.0, 6.08, 11.95], [2.03, 4.05, 13.48], [0.0, 4.05, 15.22], [-2.03, 2.03, 15.22], [0.0, 6.08, 16.96], [2.03, 4.05, 18.5], [0.01, 4.05, 19.68], [-2.02, 2.03, 19.7], [0.0, 6.08, 20.95], [2.04, 4.04, 22.46], [-2.01, 2.06, 23.86], [-1.7, 4.41, 47.1], [-0.53, 7.3, 47.11], [1.54, 2.36, 46.6], [1.47, 6.48, 46.6], [0.63, 4.42, 46.42], [-0.52, 1.52, 46.43], [-2.63, 3.44, 44.59], [-1.5, 6.37, 44.59], [0.5, 1.4, 44.11], [0.51, 5.44, 44.11], [-0.38, 3.43, 43.69], [2.54, 4.56, 43.69], [0.48, 6.54, 42.07], [-2.44, 5.43, 42.07], [-0.43, 0.46, 41.6], [-0.43, 4.51, 41.6], [-1.34, 2.48, 41.13], [1.59, 3.6, 41.13], [-0.45, 5.61, 39.53], [-3.38, 4.5, 39.53], [2.69, 3.58, 39.06], [-1.36, 3.58, 39.06], [1.78, 5.6, 38.59], [0.65, 2.67, 38.59], [-1.38, 4.68, 36.99], [-0.26, 7.62, 36.99], [1.76, 2.65, 36.52], [-2.29, 2.65, 36.52], [0.84, 4.67, 36.05], [-0.28, 1.74, 36.05], [-2.31, 3.75, 34.45], [-1.19, 6.69, 34.45], [0.83, 1.72, 33.98], [0.83, 5.77, 33.98], [-0.09, 3.74, 33.51], [2.84, 4.86, 33.51], [0.81, 6.87, 31.91], [-2.12, 5.76, 31.91], [-0.1, 0.78, 31.44], [-0.11, 4.84, 31.44], [-1.02, 2.8, 30.97], [1.91, 3.92, 30.97], [-0.15, 5.92, 29.35], [-3.07, 4.79, 29.36], [3.02, 3.9, 28.93], [-1.05, 3.9, 28.94], [2.1, 5.91, 28.44], [0.97, 2.98, 28.45], [-1.17, 4.94, 26.61], [-0.02, 7.84, 26.64], [1.99, 2.95, 26.46], [-2.01, 2.9, 26.44], [1.16, 4.94, 25.96], [0.0, 2.05, 25.89]], "relaxed_positions_A": [[0.0, 8.1, 6.65], [-0.01, 2.02, 7.85], [-2.03, 4.05, 9.5], [4.05, 4.05, 10.69], [2.03, 2.03, 10.72], [0.0, 2.03, 11.95], [-2.03, 4.05, 13.48], [0.0, 0.0, 15.22], [2.03, 2.03, 15.22], [0.0, 2.03, 16.96], [-2.03, 4.05, 18.5], [-4.05, 4.05, 19.7], [-2.02, 6.08, 19.73], [0.01, 2.03, 20.96], [-1.98, 4.07, 22.47], [1.96, 1.94, 24.01], [0.0, 4.05, 6.65], [-0.01, 6.07, 7.85], [2.02, 4.05, 9.5], [-0.0, 4.05, 10.69], [2.03, 6.08, 10.72], [0.0, 6.08, 11.95], [2.03, 4.05, 13.48], [0.0, 4.05, 15.22], [-2.03, 2.03, 15.22], [0.0, 6.08, 16.96], [2.03, 4.05, 18.5], [0.01, 4.05, 19.7], [-2.02, 2.02, 19.73], [0.0, 6.08, 20.95], [2.07, 4.03, 22.58], [-2.14, 2.11, 23.91], [-1.74, 4.41, 47.17], [-0.58, 7.3, 47.17], [1.49, 2.37, 46.66], [1.43, 6.48, 46.66], [0.58, 4.43, 46.49], [-0.56, 1.52, 46.49], [-2.68, 3.44, 44.66], [-1.55, 6.37, 44.66], [0.45, 1.41, 44.17], [0.47, 5.45, 44.17], [-0.43, 3.43, 43.76], [2.49, 4.56, 43.76], [0.44, 6.55, 42.14], [-2.49, 5.44, 42.14], [-0.48, 0.46, 41.67], [-0.48, 4.51, 41.67], [-1.39, 2.48, 41.2], [1.54, 3.6, 41.19], [-0.5, 5.62, 39.6], [-3.42, 4.51, 39.6], [2.64, 3.58, 39.13], [-1.41, 3.58, 39.13], [1.73, 5.6, 38.66], [0.61, 2.67, 38.65], [-1.43, 4.69, 37.06], [-0.3, 7.63, 37.06], [1.71, 2.65, 36.59], [-2.34, 2.65, 36.59], [0.8, 4.67, 36.12], [-0.32, 1.74, 36.11], [-2.36, 3.75, 34.52], [-1.23, 6.7, 34.52], [0.78, 1.72, 34.05], [0.78, 5.77, 34.05], [-0.14, 3.74, 33.58], [2.8, 4.86, 33.57], [0.76, 6.87, 31.98], [-2.17, 5.76, 31.98], [-0.15, 0.79, 31.51], [-0.15, 4.84, 31.51], [-1.07, 2.81, 31.04], [1.86, 3.93, 31.04], [-0.18, 5.93, 29.43], [-3.12, 4.8, 29.42], [2.98, 3.9, 28.98], [-1.09, 3.93, 28.96], [2.05, 5.91, 28.52], [0.92, 2.99, 28.5], [-1.2, 4.96, 26.75], [-0.06, 7.85, 26.7], [1.93, 2.97, 26.51], [-2.0, 2.88, 26.55], [1.1, 4.98, 25.97], [0.0, 2.03, 25.8]], "largest_force_eV_per_A": 0.067}, "notes_on_the_results": {"warnings": ["The slab of AgLaOS carries a field, by which its levels are put 0.31 eV higher at the interface than in its middle. The values are less sure for that.", "AgLaOS's bare levels, and so the dipole, are those of its partly filled plane, and may be far from a real surface's. So may the line-up, where the crystals hardly bond.", "Alone, the slab of FeAs₂ has states deep in its gap, as a face that isn't fully reconstructed does. Its bare levels, the dipole and the work may therefore be far from a real surface's, and so may the line-up where the crystals hardly bond.", "The joined cell has next to no gap in r²SCAN, so the offsets depend on how the states there are filled.", "Alone, the slab of AgLaOS has rearranged, moving an atom of Ag by 2.9 Å. Its bare levels are that slab's, and the work is measured against it.", "The method joins the film to the table's slab again only where under 0.5 J/m² of work is left, so this joined cell is the search's own, and may not be the lowest. A lower one would have a higher work, and could have another line-up and dipole.", "The comparison with measurements had each search's own bare slabs and joined cell, so it doesn't test a work that is found this way.", "The comparison with measurements had no search of the whole zone, and took every spin–orbit shift from r²SCAN, so it doesn't test how the edges of FeAs₂ are found here."], "why_null": "Values of work_of_separation_J_per_m2 that aren't known to be sound are left out."}, "run_times": ["structure search with the learned potential PET-MAD and D3 (86 atoms): 233 s on 16 vCPUs (AMD EPYC).", "r²SCAN+rVV10 potentials and edges of a bulk crystal in our DFT code, 2 runs (6 to 8 atoms): 11 to 13 s each on 16 vCPUs (AMD EPYC, Intel Xeon).", "HSE06 band edges of a bulk crystal in our DFT code, 2 runs (6 to 8 atoms): 8 to 17 s each on 16 vCPUs (AMD EPYC, Intel Xeon).", "r²SCAN+rVV10 relaxation of a slab in our DFT code, 3 runs (32 to 86 atoms): 95 to 660 s each on 16 vCPUs (AMD EPYC).", "r²SCAN+rVV10 single point of a slab in our DFT code, 3 runs (32 to 86 atoms): 22 to 95 s each on 16 vCPUs (AMD EPYC).", "r²SCAN+rVV10 single point of the table's slab in our DFT code (32 atoms): 37 s on 16 vCPUs (Intel Xeon).", "HSE06 band edges of AgLaOS, at listed points and over the zone, in our DFT code (8 atoms): 15 s on 16 vCPUs (Intel Xeon).", "HSE06 band edges of FeAs₂, at listed points and over the zone, in our DFT code (6 atoms): 13 s on 16 vCPUs (AMD EPYC)."]}